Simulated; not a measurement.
{"series": "Adsorption of the hydrides of Si, P, S and Cl on 4H-SiC(000-1), with one H on each top C atom, beyond DFT", "what_changes": "the element", "about": "These values are gathered from the members' own records, and the series may have further members that aren't given here. A pair of members is compared in the methods that have both. The methods disagree on it if two put it in opposite orders, each by more than any stated margin, and it's otherwise too close to tell if one is within that margin. Signs are counted likewise. A percentage is null where the mean size is within the margin. Agreement between methods doesn't show that they're right.", "quantities": [{"quantity": "adsorption energy, in eV", "methods_and_checks": ["Plane-wave PAW DFT, with one adsorbate in a periodic slab's cell. A learned potential proposed the poses, r²SCAN+rVV10 relaxed the best, and the other functionals took its lowest structure, which they relaxed again on metals and left as it was elsewhere, so another form may be lower in them. Each value is for the lowest structure found in which the adsorbate stays whole, counted from the clean slab and the free adsorbate, and is negative for binding. A member that reacted in every start, or in effect in its lowest structure, is missing. Reactions weren't searched for and no barrier was calculated, so a member with no remark on a lower product may be only metastable too. Members can also differ in their cell, as each one's coverage shows, and unlike surfaces in their slab's thickness and in how fully they're ended. The methods beyond DFT are single points on r²SCAN+rVV10's structures. The RPA takes the whole slab and PBEsol's orbitals, and rSE adds renormalised single excitations. A CCSD(T)-corrected value is RPA+rSE's on the slab, or failing that r²SCAN+rVV10's, plus CCSD(T)'s difference from it on a capped cluster."], "members": [{"member": "SiH4", "note": "1.0 per nm²; no bond to the surface; in r²SCAN+rVV10 its class is unchecked against measurements; in CCSD(T) its class is unchecked against measurements", "CCSD(T)-corrected": -0.15, "RPA+rSE": -0.15, "RPA": -0.12, "r²SCAN+rVV10": -0.16, "rev-vdW-DF2": -0.17, "RPBE-D3": -0.2, "HSE06-D3": -0.25, "ωB97M-V": -0.21}, {"member": "H2S", "note": "1.0 per nm²; no bond to the surface; in r²SCAN+rVV10 its class is unchecked against measurements; in CCSD(T) its class is unchecked against measurements", "CCSD(T)-corrected": -0.14, "RPA+rSE": -0.15, "RPA": -0.1, "r²SCAN+rVV10": -0.15, "rev-vdW-DF2": -0.15, "RPBE-D3": -0.2, "HSE06-D3": -0.22, "ωB97M-V": -0.17}, {"member": "HCl", "note": "1.0 per nm²; no bond to the surface; in r²SCAN+rVV10 its class is unchecked against measurements; in CCSD(T) its class is unchecked against measurements", "CCSD(T)-corrected": -0.15, "RPA+rSE": -0.16, "RPA": -0.1, "r²SCAN+rVV10": -0.17, "rev-vdW-DF2": -0.16, "RPBE-D3": -0.21, "HSE06-D3": -0.22, "ωB97M-V": -0.18}], "agreement": {"margin": 0.05, "all methods": {"on_each_member's_sign": {"agree": 3, "disagree": 0}, "on_each_pair's_order": {"agree": 0, "disagree": 0, "too_close_to_tell": 3}}, "RPA+rSE against CCSD(T)-corrected": {"on_each_member's_sign": {"agree": 3, "disagree": 0}, "on_each_pair's_order": {"agree": 0, "disagree": 0, "too_close_to_tell": 3}, "mean_difference": -0.00667, "mean_absolute_difference_as_percent_of_the_mean_size": 4.5, "mean_absolute_difference_in_changes_between_members_as_percent_of_their_mean_size": null}, "RPA against CCSD(T)-corrected": {"on_each_member's_sign": {"agree": 3, "disagree": 0}, "on_each_pair's_order": {"agree": 0, "disagree": 0, "too_close_to_tell": 3}, "mean_difference": 0.04, "mean_absolute_difference_as_percent_of_the_mean_size": 27.3, "mean_absolute_difference_in_changes_between_members_as_percent_of_their_mean_size": null}, "r²SCAN+rVV10 against CCSD(T)-corrected": {"on_each_member's_sign": {"agree": 3, "disagree": 0}, "on_each_pair's_order": {"agree": 0, "disagree": 0, "too_close_to_tell": 3}, "mean_difference": -0.0133, "mean_absolute_difference_as_percent_of_the_mean_size": 9.1, "mean_absolute_difference_in_changes_between_members_as_percent_of_their_mean_size": null}, "rev-vdW-DF2 against CCSD(T)-corrected": {"on_each_member's_sign": {"agree": 3, "disagree": 0}, "on_each_pair's_order": {"agree": 0, "disagree": 0, "too_close_to_tell": 3}, "mean_difference": -0.0133, "mean_absolute_difference_as_percent_of_the_mean_size": 9.1, "mean_absolute_difference_in_changes_between_members_as_percent_of_their_mean_size": null}, "RPBE-D3 against CCSD(T)-corrected": {"on_each_member's_sign": {"agree": 3, "disagree": 0}, "on_each_pair's_order": {"agree": 0, "disagree": 0, "too_close_to_tell": 3}, "mean_difference": -0.0567, "mean_absolute_difference_as_percent_of_the_mean_size": 38.6, "mean_absolute_difference_in_changes_between_members_as_percent_of_their_mean_size": null}, "HSE06-D3 against CCSD(T)-corrected": {"on_each_member's_sign": {"agree": 3, "disagree": 0}, "on_each_pair's_order": {"agree": 0, "disagree": 0, "too_close_to_tell": 3}, "mean_difference": -0.0833, "mean_absolute_difference_as_percent_of_the_mean_size": 56.8, "mean_absolute_difference_in_changes_between_members_as_percent_of_their_mean_size": null}, "ωB97M-V against CCSD(T)-corrected": {"on_each_member's_sign": {"agree": 3, "disagree": 0}, "on_each_pair's_order": {"agree": 0, "disagree": 0, "too_close_to_tell": 3}, "mean_difference": -0.04, "mean_absolute_difference_as_percent_of_the_mean_size": 27.3, "mean_absolute_difference_in_changes_between_members_as_percent_of_their_mean_size": null}}}]}